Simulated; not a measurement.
{"material": "F-43m CdTe(110) on P4₂/mnm GeO₂(100)", "family": "junctions of semiconductors and insulators", "design": {"substrate": "GeO2", "film": "CdTe", "fit": 1}, "method": "One abrupt interface between two stoichiometric slabs in vacuum, at 0 K, with the film strained to the substrate. Indices are on the axes of each space group's standard setting. Each crystal was relaxed beforehand in r²SCAN+rVV10 in VASP. The learned potential PET-MAD ranked its faces and endings, and with D3 chose the arrangement, and but for magnetic metals and some other magnets set the film's thinning and inner displacements and each slab's far face, which DFT holds as they are. r²SCAN+rVV10 in our DFT code (PAW, 480 eV, dipole correction) relaxed up to 6 Å on each side of the interface, and the same atoms of each slab alone, for up to three pairs of endings. The values are those of the pair with the highest work of separation less the cost of its two cuts, which is the potential's less what the bare slabs gain in DFT. Band edges are those of the unstrained bulk crystals in HSE06, plus any spin–orbit shift from r²SCAN in VASP, lined up by the atoms' potentials in each slab's middle, and followed to the interface along any field there.", "check_against_measurements": {"summary": "The valence offsets were compared with published measurements on 103 pairs, whatever face was measured, and the conduction offsets on 40, many of them derived from measured gaps. They were 0.91 and 0.93 eV off (root mean square). Half of the valence offsets were within 0.38 eV, but 19 missed by over 1 eV, and the worst by 3.9 eV. Sorted afterwards, those with a face that is said to be made neutral by a partly filled plane, or with a warning of a field, did no better than predicting no change, and those with a gap of over 6 eV were about 1.2 eV off. The work and the dipole are unchecked. About a fifth of the library was added after this comparison: most of its magnets, ordered alloys and semimetals, every crystal of over 24 atoms, and those with Pr, Nd or a noble gas.", "properties": {"valence offset": {"bar": "missed, with a mean error in a change of 0.92 eV, against a bar of 0.35 and 1.76 for predicting no change", "least_change_taken_as_resolved": "0.95 eV"}, "conduction offset": {"bar": "missed, with a mean error in a change of 0.70 eV, against a bar of 0.35 and 1.42 for predicting no change", "least_change_taken_as_resolved": "0.95 eV"}}}, "known_limit": "Our DFT code often warns that a k-mesh, which is shifted off Γ, lacks the crystal's symmetry. For 107 bulk crystals with that warning, the HSE06 gaps were within 0.1 eV of VASP's. Its effect on the slabs is untested.", "warnings": ["Nothing tests how far the two crystals would react in time, or whether this interface could be grown. Other faces, endings or oxygen contents can give very different values."], "substrate": {"formula": "GeO2", "space_group": "P4_2/mnm", "lattice_lengths_A": [4.4, 4.4, 2.875], "face": "(100)", "cells_in_the_ending": 1, "outer_planes_before_relaxing": "O, Ge at 0.9 Å, O at 1.7 Å, O at 2.2 Å", "on_the_relaxed_bare_face": "each element's outermost atom lies at a depth of 0.0 Å for O and 1.0 Å for Ge", "hse06_gap_eV": 3.75, "r2scan_rvv10_gap_without_spin_orbit_coupling_eV": 2.51, "spin_orbit_coupling_included": true, "bare_ionisation_energy_eV": 9.54, "bare_electron_affinity_eV": 5.79}, "film": {"formula": "CdTe", "space_group": "F-43m", "lattice_lengths_A": [6.527, 6.527, 6.527], "face": "(110)", "cells_in_the_ending": 1, "outer_planes_before_relaxing": "CdTe, CdTe at 2.3 Å", "on_the_relaxed_bare_face": "each element's outermost atom lies at a depth of 0.0 Å for Te and 0.9 Å for Cd", "note": "The lattice lengths are the unstrained crystal's, and the bare levels the strained film's.", "hse06_gap_eV": 1.29, "r2scan_rvv10_gap_without_spin_orbit_coupling_eV": 1.17, "spin_orbit_coupling_included": true, "bare_ionisation_energy_eV": 5.42, "bare_electron_affinity_eV": 4.13}, "fit": "3 cells of CdTe(110) on 7 of GeO₂(100), with [1-10] along [010], in 88.5 Å² and 228 atoms; the film is strained by +2.8% and −4.7% in the plane and +0.3% along its normal", "values": {"valence_offset_eV": 3.36, "conduction_offset_eV": 0.9, "work_of_separation_J_per_m2": 0.33, "shortest_distance_across_A": 2.4, "interface_dipole_eV": -0.77, "alignment": "staggered (type II), with the lower conduction edge in GeO₂ and the higher valence edge in CdTe"}, "standard_errors": {}, "definitions": {"valence_offset_eV": "The film's valence edge less the substrate's.", "conduction_offset_eV": "The film's conduction edge less the substrate's.", "work_of_separation_J_per_m2": "The energy to part the interface into two relaxed slabs, with the film still strained.", "shortest_distance_across_A": "The shortest distance between an atom of the substrate and one of the film.", "interface_dipole_eV": "How far joining raises the film's levels against the substrate's, from where a common vacuum level puts them."}, "search": ["the learned potential PET-MAD, with D3's dispersion, relaxed 32 placings, and has a work of separation of 0.33 J/m² for this one", "GeO₂ ends, before relaxing and in one cell of its face, in O, Ge at 0.9 Å, O at 1.7 Å, O at 2.2 Å", "CdTe ends, before relaxing and in one cell of its face, in CdTe, CdTe at 2.3 Å"], "other_endings": [], "bonding": "shortest distance across 2.40 Å (Cd–O, the film's atom first); contacts within 1.17 times their covalent radii and 0.7 Å of both atoms' shortest: Cd–O 1.1 per nm² at 2.40 Å", "structure": {"cell_A": [[0.0, 4.4, 0.0], [-20.127, 0.0, 0.0], [0.0, 0.0, 53.76]], "symbols": "O Ge O O Ge O O Ge O O Ge O O Ge O O Ge O O Ge O O Ge O O Ge O O Ge O O Ge O O Ge O O Ge O O Ge O O Ge O O Ge O O Ge O O Ge O O Ge O O Ge O O Ge O O Ge O O Ge O O Ge O O Ge O O Ge O O Ge O O Ge O O Ge O O Ge O O Ge O O Ge O O Ge O O Ge O O Ge O O Ge O O Ge O O Ge O O Ge O O Ge O O Ge O O Ge O O Ge O O Ge O O Ge O O Ge O O Ge O O Ge O O Ge O O Ge O O Ge O O Ge O O Ge O O Ge O O Ge O O Ge O Cd Te Cd Te Cd Te Cd Te Cd Te Cd Te Cd Te Cd Te Cd Te Cd Te Cd Te Cd Te Cd Te Cd Te Cd Te Cd Te Cd Te Cd Te Cd Te Cd Te Cd Te Cd Te Cd Te Cd Te Cd Te Cd Te Cd Te Cd Te Cd Te Cd Te", "substrate_atoms": 168, "positions_from_the_learned_potential_A": [[-17.25, 1.6, 6.54], [-15.81, 2.12, 7.52], [-17.25, 3.2, 8.29], [-15.81, 0.92, 8.9], [-17.25, 0.0, 9.71], [-15.81, 3.54, 10.56], [-17.25, 1.34, 11.07], [-15.81, 2.2, 11.92], [-17.25, 3.06, 12.77], [-15.81, 0.86, 13.26], [-17.25, 0.0, 14.12], [-15.81, 3.54, 14.97], [-17.25, 1.34, 15.46], [-15.81, 2.2, 16.32], [-17.25, 3.06, 17.17], [-15.81, 0.86, 17.66], [-17.25, 0.0, 18.52], [-15.81, 3.55, 19.4], [-17.25, 1.35, 19.91], [-15.82, 2.22, 20.73], [-17.26, 3.12, 21.58], [-15.81, 1.02, 22.18], [-17.23, 4.35, 22.94], [-15.78, 3.77, 23.89], [-14.38, 1.6, 6.54], [-12.94, 2.12, 7.52], [-14.38, 3.2, 8.29], [-12.94, 0.92, 8.9], [-14.38, 0.0, 9.71], [-12.94, 3.54, 10.56], [-14.38, 1.34, 11.07], [-12.94, 2.2, 11.92], [-14.38, 3.06, 12.77], [-12.94, 0.86, 13.26], [-14.38, 0.0, 14.12], [-12.94, 3.54, 14.97], [-14.38, 1.34, 15.46], [-12.94, 2.2, 16.32], [-14.38, 3.06, 17.17], [-12.94, 0.86, 17.66], [-14.38, 0.0, 18.52], [-12.94, 3.55, 19.38], [-14.38, 1.34, 19.9], [-12.94, 2.21, 20.7], [-14.36, 3.12, 21.56], [-12.93, 1.0, 22.16], [-14.36, 4.34, 22.91], [-12.9, 3.86, 23.96], [-11.5, 1.6, 6.54], [-10.06, 2.12, 7.52], [-11.5, 3.2, 8.29], [-10.06, 0.92, 8.9], [-11.5, 0.0, 9.71], [-10.06, 3.54, 10.56], [-11.5, 1.34, 11.07], [-10.06, 2.2, 11.92], [-11.5, 3.06, 12.77], [-10.06, 0.86, 13.26], [-11.5, 0.0, 14.12], [-10.06, 3.54, 14.97], [-11.5, 1.34, 15.46], [-10.06, 2.2, 16.32], [-11.5, 3.06, 17.17], [-10.06, 0.86, 17.66], [-11.5, 0.0, 18.52], [-10.07, 3.55, 19.39], [-11.5, 1.34, 19.9], [-10.06, 2.21, 20.71], [-11.51, 3.12, 21.55], [-10.06, 1.02, 22.16], [-11.48, 4.34, 22.89], [-10.05, 3.74, 23.83], [-8.63, 1.6, 6.54], [-7.19, 2.12, 7.52], [-8.63, 3.2, 8.29], [-7.19, 0.92, 8.9], [-8.63, 0.0, 9.71], [-7.19, 3.54, 10.56], [-8.63, 1.34, 11.07], [-7.19, 2.2, 11.92], [-8.63, 3.06, 12.77], [-7.19, 0.86, 13.26], [-8.63, 0.0, 14.12], [-7.19, 3.54, 14.97], [-8.63, 1.34, 15.46], [-7.19, 2.2, 16.32], [-8.63, 3.06, 17.17], [-7.19, 0.86, 17.66], [-8.63, 0.0, 18.52], [-7.19, 3.55, 19.38], [-8.63, 1.34, 19.89], [-7.19, 2.21, 20.69], [-8.61, 3.12, 21.54], [-7.19, 1.01, 22.14], [-8.61, 4.32, 22.9], [-7.17, 3.84, 23.92], [-5.75, 1.6, 6.54], [-4.31, 2.12, 7.52], [-5.75, 3.2, 8.29], [-4.31, 0.92, 8.9], [-5.75, 0.0, 9.71], [-4.31, 3.54, 10.56], [-5.75, 1.34, 11.07], [-4.31, 2.2, 11.92], [-5.75, 3.06, 12.77], [-4.31, 0.86, 13.26], [-5.75, 0.0, 14.12], [-4.31, 3.54, 14.97], [-5.75, 1.34, 15.46], [-4.31, 2.2, 16.32], [-5.75, 3.06, 17.17], [-4.31, 0.86, 17.66], [-5.75, 0.0, 18.52], [-4.31, 3.55, 19.39], [-5.74, 1.34, 19.89], [-4.31, 2.21, 20.71], [-5.76, 3.12, 21.53], [-4.32, 1.01, 22.17], [-5.76, 4.34, 22.87], [-4.36, 3.76, 23.86], [-2.88, 1.6, 6.54], [-1.44, 2.12, 7.52], [-2.88, 3.2, 8.29], [-1.44, 0.92, 8.9], [-2.88, 0.0, 9.71], [-1.44, 3.54, 10.56], [-2.88, 1.34, 11.07], [-1.44, 2.2, 11.92], [-2.88, 3.06, 12.77], [-1.44, 0.86, 13.26], [-2.88, 0.0, 14.12], [-1.44, 3.54, 14.97], [-2.88, 1.34, 15.46], [-1.44, 2.2, 16.32], [-2.88, 3.06, 17.17], [-1.44, 0.86, 17.66], [-2.88, 0.0, 18.52], [-1.44, 3.55, 19.39], [-2.87, 1.34, 19.9], [-1.44, 2.21, 20.72], [-2.88, 3.13, 21.56], [-1.44, 1.01, 22.16], [-2.88, 4.33, 22.94], [-1.43, 3.81, 23.92], [-0.0, 1.6, 6.54], [-18.69, 2.12, 7.52], [-20.13, 3.2, 8.29], [-18.69, 0.92, 8.9], [-20.13, 0.0, 9.71], [-18.69, 3.54, 10.56], [-0.0, 1.34, 11.07], [-18.69, 2.2, 11.92], [0.0, 3.06, 12.77], [-18.69, 0.86, 13.26], [0.0, 0.0, 14.12], [-18.69, 3.54, 14.97], [0.0, 1.34, 15.46], [-18.69, 2.2, 16.32], [0.0, 3.06, 17.17], [-18.69, 0.86, 17.66], [0.0, 0.0, 18.52], [-18.69, 3.55, 19.39], [-20.12, 1.34, 19.9], [-18.69, 2.21, 20.72], [-20.12, 3.12, 21.56], [-18.69, 1.01, 22.19], [-0.02, 4.35, 22.89], [-18.72, 3.82, 23.94], [-15.05, 1.57, 46.36], [-13.62, 3.77, 47.22], [-18.95, 3.78, 44.79], [-17.19, 1.57, 44.63], [-15.52, 1.56, 42.38], [-13.77, 3.76, 42.38], [-12.16, 3.76, 40.06], [-17.13, 1.56, 40.06], [-15.52, 1.56, 37.75], [-13.77, 3.76, 37.75], [-18.87, 3.76, 35.44], [-17.13, 1.56, 35.44], [-15.52, 1.56, 33.12], [-13.77, 3.76, 33.12], [-18.87, 3.76, 30.81], [-17.13, 1.56, 30.81], [-15.58, 1.55, 28.42], [-13.85, 3.76, 28.56], [-18.54, 3.81, 26.45], [-16.97, 1.61, 26.07], [-8.34, 1.57, 46.36], [-6.92, 3.77, 47.22], [-12.25, 3.78, 44.79], [-10.48, 1.57, 44.63], [-8.81, 1.56, 42.38], [-7.06, 3.76, 42.38], [-5.45, 3.76, 40.06], [-10.42, 1.56, 40.06], [-8.81, 1.56, 37.75], [-7.06, 3.76, 37.75], [-12.16, 3.76, 35.44], [-10.42, 1.56, 35.44], [-8.81, 1.56, 33.12], [-7.06, 3.76, 33.12], [-12.16, 3.76, 30.81], [-10.42, 1.56, 30.81], [-8.85, 1.55, 28.43], [-7.08, 3.76, 28.51], [-11.96, 3.82, 26.51], [-10.36, 1.62, 26.14], [-1.63, 1.57, 46.36], [-0.21, 3.77, 47.22], [-5.54, 3.78, 44.79], [-3.77, 1.57, 44.63], [-2.1, 1.56, 42.38], [-0.36, 3.76, 42.38], [-18.87, 3.76, 40.06], [-3.71, 1.56, 40.06], [-2.1, 1.56, 37.75], [-0.36, 3.76, 37.75], [-5.45, 3.76, 35.44], [-3.71, 1.56, 35.44], [-2.1, 1.56, 33.12], [-0.36, 3.76, 33.12], [-5.45, 3.76, 30.81], [-3.71, 1.56, 30.81], [-2.06, 1.56, 28.49], [-0.32, 3.76, 28.51], [-4.98, 3.79, 26.64], [-3.44, 1.59, 26.13]], "relaxed_positions_A": [[-17.25, 1.6, 6.54], [-15.81, 2.12, 7.52], [-17.25, 3.2, 8.29], [-15.81, 0.92, 8.9], [-17.25, 0.0, 9.71], [-15.81, 3.54, 10.56], [-17.25, 1.34, 11.07], [-15.81, 2.2, 11.92], [-17.25, 3.06, 12.77], [-15.81, 0.86, 13.26], [-17.25, 0.0, 14.12], [-15.81, 3.54, 14.97], [-17.25, 1.34, 15.46], [-15.81, 2.2, 16.32], [-17.25, 3.06, 17.17], [-15.81, 0.86, 17.66], [-17.25, 0.0, 18.52], [-15.81, 3.54, 19.37], [-17.25, 1.34, 19.9], [-15.82, 2.21, 20.75], [-17.25, 3.14, 21.57], [-15.79, 0.99, 22.17], [-17.23, 4.37, 23.01], [-15.74, 3.66, 23.82], [-14.38, 1.6, 6.54], [-12.94, 2.12, 7.52], [-14.38, 3.2, 8.29], [-12.94, 0.92, 8.9], [-14.38, 0.0, 9.71], [-12.94, 3.54, 10.56], [-14.38, 1.34, 11.07], [-12.94, 2.2, 11.92], [-14.38, 3.06, 12.77], [-12.94, 0.86, 13.26], [-14.38, 0.0, 14.12], [-12.94, 3.54, 14.97], [-14.38, 1.34, 15.46], [-12.94, 2.2, 16.32], [-14.38, 3.06, 17.17], [-12.94, 0.86, 17.66], [-14.38, 0.0, 18.52], [-12.94, 3.53, 19.35], [-14.38, 1.34, 19.88], [-12.94, 2.19, 20.69], [-14.35, 3.12, 21.52], [-12.92, 0.98, 22.14], [-14.35, 4.31, 22.89], [-12.9, 3.81, 23.91], [-11.5, 1.6, 6.54], [-10.06, 2.12, 7.52], [-11.5, 3.2, 8.29], [-10.06, 0.92, 8.9], [-11.5, 0.0, 9.71], [-10.06, 3.54, 10.56], [-11.5, 1.34, 11.07], [-10.06, 2.2, 11.92], [-11.5, 3.06, 12.77], [-10.06, 0.86, 13.26], [-11.5, 0.0, 14.12], [-10.06, 3.54, 14.97], [-11.5, 1.34, 15.46], [-10.06, 2.2, 16.32], [-11.5, 3.06, 17.17], [-10.06, 0.86, 17.66], [-11.5, 0.0, 18.52], [-10.06, 3.54, 19.36], [-11.5, 1.33, 19.87], [-10.06, 2.21, 20.71], [-11.51, 3.12, 21.51], [-10.05, 1.0, 22.13], [-11.47, 4.33, 22.88], [-10.04, 3.64, 23.74], [-8.63, 1.6, 6.54], [-7.19, 2.12, 7.52], [-8.63, 3.2, 8.29], [-7.19, 0.92, 8.9], [-8.63, 0.0, 9.71], [-7.19, 3.54, 10.56], [-8.63, 1.34, 11.07], [-7.19, 2.2, 11.92], [-8.63, 3.06, 12.77], [-7.19, 0.86, 13.26], [-8.63, 0.0, 14.12], [-7.19, 3.54, 14.97], [-8.63, 1.34, 15.46], [-7.19, 2.2, 16.32], [-8.63, 3.06, 17.17], [-7.19, 0.86, 17.66], [-8.63, 0.0, 18.52], [-7.19, 3.53, 19.34], [-8.63, 1.34, 19.85], [-7.19, 2.19, 20.67], [-8.61, 3.12, 21.49], [-7.2, 1.0, 22.11], [-8.62, 4.31, 22.89], [-7.18, 3.82, 23.88], [-5.75, 1.6, 6.54], [-4.31, 2.12, 7.52], [-5.75, 3.2, 8.29], [-4.31, 0.92, 8.9], [-5.75, 0.0, 9.71], [-4.31, 3.54, 10.56], [-5.75, 1.34, 11.07], [-4.31, 2.2, 11.92], [-5.75, 3.06, 12.77], [-4.31, 0.86, 13.26], [-5.75, 0.0, 14.12], [-4.31, 3.54, 14.97], [-5.75, 1.34, 15.46], [-4.31, 2.2, 16.32], [-5.75, 3.06, 17.17], [-4.31, 0.86, 17.66], [-5.75, 0.0, 18.52], [-4.31, 3.54, 19.36], [-5.74, 1.33, 19.87], [-4.3, 2.21, 20.72], [-5.77, 3.11, 21.48], [-4.34, 1.0, 22.16], [-5.78, 4.33, 22.83], [-4.41, 3.64, 23.78], [-2.88, 1.6, 6.54], [-1.44, 2.12, 7.52], [-2.88, 3.2, 8.29], [-1.44, 0.92, 8.9], [-2.88, 0.0, 9.71], [-1.44, 3.54, 10.56], [-2.88, 1.34, 11.07], [-1.44, 2.2, 11.92], [-2.88, 3.06, 12.77], [-1.44, 0.86, 13.26], [-2.88, 0.0, 14.12], [-1.44, 3.54, 14.97], [-2.88, 1.34, 15.46], [-1.44, 2.2, 16.32], [-2.88, 3.06, 17.17], [-1.44, 0.86, 17.66], [-2.88, 0.0, 18.52], [-1.44, 3.54, 19.36], [-2.88, 1.34, 19.88], [-1.44, 2.2, 20.72], [-2.88, 3.13, 21.55], [-1.45, 1.0, 22.15], [-2.9, 4.34, 22.99], [-1.42, 3.74, 23.87], [-0.0, 1.6, 6.54], [-18.69, 2.12, 7.52], [-20.13, 3.2, 8.29], [-18.69, 0.92, 8.9], [-20.13, 0.0, 9.71], [-18.69, 3.54, 10.56], [-0.0, 1.34, 11.07], [-18.69, 2.2, 11.92], [0.0, 3.06, 12.77], [-18.69, 0.86, 13.26], [0.0, 0.0, 14.12], [-18.69, 3.54, 14.97], [0.0, 1.34, 15.46], [-18.69, 2.2, 16.32], [0.0, 3.06, 17.17], [-18.69, 0.86, 17.66], [0.0, 0.0, 18.52], [-18.69, 3.54, 19.36], [-20.12, 1.34, 19.88], [-18.68, 2.21, 20.74], [-20.13, 3.12, 21.51], [-18.71, 0.99, 22.18], [-0.03, 4.33, 22.86], [-18.77, 3.7, 23.85], [-15.06, 1.43, 46.1], [-13.64, 3.63, 46.95], [-18.97, 3.64, 44.52], [-17.2, 1.43, 44.37], [-15.53, 1.42, 42.11], [-13.78, 3.62, 42.11], [-12.17, 3.62, 39.8], [-17.14, 1.42, 39.8], [-15.53, 1.42, 37.48], [-13.78, 3.62, 37.48], [-18.88, 3.62, 35.17], [-17.14, 1.42, 35.17], [-15.53, 1.42, 32.86], [-13.78, 3.62, 32.86], [-18.88, 3.62, 30.54], [-17.14, 1.42, 30.54], [-15.6, 1.35, 28.17], [-13.9, 3.56, 28.31], [-18.64, 3.61, 26.24], [-17.05, 1.42, 25.77], [-8.35, 1.43, 46.1], [-6.93, 3.63, 46.95], [-12.26, 3.64, 44.52], [-10.49, 1.43, 44.37], [-8.82, 1.42, 42.11], [-7.08, 3.62, 42.11], [-5.46, 3.62, 39.8], [-10.43, 1.42, 39.8], [-8.82, 1.42, 37.48], [-7.08, 3.62, 37.48], [-12.17, 3.62, 35.17], [-10.43, 1.42, 35.17], [-8.82, 1.42, 32.86], [-7.08, 3.62, 32.86], [-12.17, 3.62, 30.54], [-10.43, 1.42, 30.54], [-8.83, 1.4, 28.19], [-7.04, 3.61, 28.19], [-12.0, 3.68, 26.32], [-10.42, 1.48, 25.92], [-1.64, 1.43, 46.1], [-0.22, 3.63, 46.95], [-5.55, 3.64, 44.52], [-3.78, 1.43, 44.37], [-2.11, 1.42, 42.11], [-0.37, 3.62, 42.11], [-18.88, 3.62, 39.8], [-3.72, 1.42, 39.8], [-2.11, 1.42, 37.48], [-0.37, 3.62, 37.48], [-5.46, 3.62, 35.17], [-3.72, 1.42, 35.17], [-2.11, 1.42, 32.86], [-0.37, 3.62, 32.86], [-5.46, 3.62, 30.54], [-3.72, 1.42, 30.54], [-2.08, 1.37, 28.28], [-0.36, 3.57, 28.27], [-4.97, 3.63, 26.32], [-3.38, 1.43, 25.84]], "largest_force_eV_per_A": 0.14}, "run_times": ["structure search with the learned potential PET-MAD and D3 (228 atoms): 779 s on 16 vCPUs (AMD EPYC).", "r²SCAN+rVV10 potentials and edges of a bulk crystal in our DFT code, 2 runs (2 to 6 atoms): 4 s each on 16 vCPUs (AMD EPYC).", "HSE06 band edges of a bulk crystal in our DFT code, 2 runs (2 to 6 atoms): 5 to 9 s each on 16 vCPUs (AMD EPYC).", "r²SCAN+rVV10 relaxation of a slab in our DFT code, 3 runs (60 to 228 atoms): 159 to 3,188 s each on 16 vCPUs (AMD EPYC, Intel Xeon).", "r²SCAN+rVV10 single point of a slab in our DFT code (228 atoms): 433 s on 60 vCPUs (AMD EPYC).", "r²SCAN+rVV10 single point of a slab in our DFT code, 2 runs (60 to 168 atoms): 74 to 274 s each on 16 vCPUs (AMD EPYC, Intel Xeon)."]}